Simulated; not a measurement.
{"formula": "TiP2S8", "space_group": "P-4n2", "property": "phonon spectrum", "method": {"name": "harmonic phonons by finite displacements in r²SCAN+rVV10", "program": "The DFT code for the forces and phonopy 4.13 for the interpolation, with our own scripts for the force constants and sums", "known_error": "In our tests of r²SCAN on insulators without moments, the highest optical frequency at Γ, without any longitudinal shift, was typically 1.3% from the measured one (91 crystals) and the entropy at 298 K 1.2% (62), with nine in ten within about 6 and 4%, but one soft polar mode was 30% too low."}, "notes": ["The force constants are from frozen waves at 6 distinct wavevectors, on a superlattice that is at least 14 Å across.", "The LO–TO splitting is from Born charges and ε∞ found by perturbation theory with r²SCAN.", "The optical frequencies at Γ are without the shift of the longitudinal modes.", "The sums over the modes are given whether or not the crystal survives to each temperature, and leave out anharmonicity and thermal expansion.", "An instability between the calculated wavevectors could be missed, as could a weak one to a uniform strain.", "The Debye temperature is that of a Debye spectrum with the same mean frequency, and can lie far from the usual one, which rests on the sound waves.", "The dispersion's lines are in the reciprocal axes of the conventional cell, and run from Γ up to the wave that doubles the primitive cell. A point with * is interpolated, which is least sure for the lowest branches, and can make a real mode imaginary. At ζ = 0 the longitudinal modes have their shift for that direction. Only the lowest and the highest modes are listed, and … stands for the rest.", "The remaining notes are on the crystal's structure and ground state.", "The gap in r²SCAN+rVV10 is typically 20 to 30% too narrow, by our tests."], "caution": "Some of these results are doubtful; see the notes after them.", "values": {"has_imaginary_modes": null, "highest_frequency_cm-1": 662, "optical_frequencies_at_gamma_cm-1": [19, 19, 53, 58, 58, 61, 65, 71, 71, 89, 92, 92, 96, 96, 106, 107, 107, 113, 118, 121, 121, 124, 125, 125, 133, 135, 135, 138, 138, 138, 140, 147, 147, 152, 155, 162, 162, 166, 167, 170, 170, 172, 176, 177, 182, 183, 183, 183, 184, 189, 189, 199, 199, 202, 205, 210, 210, 215, 219, 219, 219, 226, 227, 227, 230, 231, 236, 236, 237, 255, 255, 260, 268, 270, 274, 274, 280, 280, 286, 286, 290, 290, 292, 298, 298, 303, 305, 318, 319, 330, 334, 334, 334, 382, 383, 383, 385, 385, 388, 388, 389, 407, 407, 466, 466, 475, 475, 527, 527, 544, 565, 569, 569, 573, 574, 575, 575, 585, 585, 592, 593, 635, 638, 642, 642, 647, 647, 653, 656], "highest_longitudinal_frequency_at_gamma_cm-1": 662, "frequencies_at_zone_boundary_cm-1": {"R": [18, 18, 41, 41, 50, 50, 65, 65, 68, 68, 75, 75, 88, 88, 100, 100, 107, 107, 108, 108, 115, 115, 119, 119, 123, 123, 129, 129, 137, 137, 139, 139, 147, 147, 149, 149, 152, 152, 158, 158, 163, 163, 171, 171, 177, 177, 179, 179, 183, 183, 187, 187, 192, 192, 198, 198, 203, 203, 210, 210, 212, 212, 218, 218, 225, 225, 228, 228, 235, 235, 239, 239, 257, 257, 263, 263, 267, 267, 275, 275, 286, 286, 287, 287, 293, 293, 297, 297, 305, 305, 322, 322, 326, 326, 335, 335, 382, 382, 384, 384, 386, 386, 387, 387, 407, 407, 468, 468, 470, 470, 525, 525, 553, 553, 572, 572, 573, 573, 578, 578, 581, 581, 593, 593, 634, 634, 642, 642, 646, 646, 658, 658], "M": [19, 19, 24, 24, 47, 47, 60, 60, 61, 61, 77, 77, 88, 88, 89, 89, 97, 97, 98, 98, 107, 107, 122, 122, 126, 126, 127, 127, 136, 136, 142, 142, 147, 147, 151, 151, 154, 154, 154, 154, 164, 164, 173, 173, 174, 174, 181, 181, 181, 181, 193, 193, 194, 194, 197, 197, 198, 198, 205, 205, 214, 214, 219, 219, 226, 226, 234, 234, 236, 236, 238, 238, 261, 261, 262, 262, 265, 265, 280, 280, 288, 288, 289, 289, 293, 293, 298, 298, 305, 305, 320, 320, 332, 332, 339, 339, 382, 382, 384, 384, 385, 385, 392, 392, 407, 407, 466, 466, 485, 485, 526, 526, 552, 552, 567, 567, 576, 576, 581, 581, 585, 585, 592, 592, 636, 636, 643, 643, 647, 647, 655, 655], "X": [21, 21, 27, 27, 44, 44, 56, 56, 61, 61, 72, 72, 84, 84, 92, 92, 96, 96, 109, 109, 113, 113, 120, 120, 126, 126, 130, 130, 135, 135, 141, 141, 145, 145, 148, 148, 151, 151, 160, 160, 164, 164, 171, 171, 177, 177, 177, 177, 185, 185, 185, 185, 192, 192, 198, 198, 206, 206, 208, 208, 214, 214, 217, 217, 226, 226, 230, 230, 237, 237, 239, 239, 255, 255, 267, 267, 268, 268, 279, 279, 286, 286, 288, 288, 295, 295, 301, 301, 305, 305, 318, 318, 332, 332, 336, 336, 383, 383, 384, 384, 387, 387, 391, 391, 407, 407, 470, 470, 479, 479, 527, 527, 552, 552, 572, 572, 574, 574, 579, 579, 585, 585, 592, 592, 636, 636, 644, 644, 645, 645, 655, 655], "Z": [21, 21, 33, 33, 50, 50, 56, 56, 75, 75, 80, 80, 86, 86, 100, 100, 104, 104, 111, 111, 118, 118, 123, 123, 124, 124, 131, 131, 133, 133, 143, 143, 144, 144, 147, 147, 147, 147, 160, 160, 167, 167, 168, 168, 171, 171, 181, 181, 186, 186, 187, 187, 189, 189, 199, 199, 201, 201, 212, 212, 214, 214, 220, 220, 226, 226, 227, 227, 234, 234, 239, 239, 251, 251, 268, 268, 273, 273, 275, 275, 278, 278, 289, 289, 292, 292, 297, 297, 305, 305, 321, 321, 327, 327, 332, 332, 382, 382, 385, 385, 385, 385, 386, 386, 407, 407, 466, 466, 470, 470, 525, 525, 556, 556, 572, 572, 573, 573, 577, 577, 581, 581, 593, 593, 634, 634, 639, 639, 649, 649, 658, 658], "A": [41, 43, 46, 46, 49, 49, 53, 63, 63, 72, 72, 72, 82, 91, 95, 95, 99, 105, 105, 112, 112, 116, 120, 121, 127, 127, 130, 131, 134, 134, 142, 144, 144, 149, 149, 149, 154, 154, 154, 154, 165, 167, 173, 174, 174, 178, 178, 178, 179, 180, 191, 194, 194, 196, 196, 197, 197, 200, 208, 212, 212, 213, 213, 216, 221, 229, 230, 233, 233, 237, 237, 243, 256, 256, 256, 260, 272, 272, 275, 281, 281, 281, 289, 289, 293, 295, 295, 295, 303, 306, 322, 322, 326, 326, 333, 338, 382, 382, 384, 384, 384, 386, 388, 388, 407, 407, 465, 465, 475, 475, 525, 525, 548, 556, 569, 569, 576, 576, 579, 579, 581, 581, 592, 594, 631, 638, 641, 641, 648, 649, 649, 662]}, "dispersion_cm-1": {"(ζ, 0, 0)": {"ζ = 0": [0, 0, 0, 19, 19, 53, 58, 58, 61, 65, 71, 71, 89, 91, 92, 96, 96, 106, 107, "…", 642, 647, 648, 653, 656], "ζ = 1/4*": [9, 16, 23, 27, 31, 43, 55, 55, 63, 65, 70, 80, 83, 88, 90, "…", 643, 646, 647, 654, 655], "ζ = 1/2": [21, 21, 27, 27, 44, 44, 56, 56, 61, 61, 72, 72, 84, 84, 92, 92, 96, 96, 109, 109, 113, 113, 120, 120, 126, 126, 130, 130, 135, 135, "…", 593, 593, 636, 636, 644, 644, 645, 645, 655, 655]}, "(ζ, ζ, 0)": {"ζ = 0": [0, 0, 0, 19, 19, 53, 58, 58, 61, 65, 71, 71, 89, 91, 92, 96, 96, 106, 107, "…", 642, 647, 648, 653, 656], "ζ = 1/4*": [12, 22, 29, 30, 37, 39, 48, 52, 69, 71, 72, 75, 81, 86, 93, "…", 644, 645, 647, 654, 655], "ζ = 1/2": [19, 19, 24, 24, 47, 47, 60, 60, 61, 61, 77, 77, 88, 88, 89, 89, 97, 97, 98, 98, 107, 107, 122, 122, 126, 126, 127, 127, 136, 136, "…", 592, 592, 636, 636, 643, 643, 647, 647, 655, 655]}, "(0, 0, ζ)": {"ζ = 0": [0, 0, 0, 19, 19, 53, 58, 58, 61, 65, 71, 71, 89, 92, 92, 96, 96, 106, 107, 107, 113, 118, "…", 638, 642, 642, 647, 647, 653, 662], "ζ = 1/4*": [13, 13, 30, 30, 31, 55, 57, 57, 65, 74, 74, 74, 85, 92, 94, 100, 100, 107, 107, 107, 116, "…", 637, 640, 640, 648, 648, 655, 661], "ζ = 1/2": [21, 21, 33, 33, 50, 50, 56, 56, 75, 75, 80, 80, 86, 86, 100, 100, 104, 104, 111, 111, 118, 118, 123, 123, 124, 124, 131, 131, 133, 133, "…", 593, 593, 634, 634, 639, 639, 649, 649, 658, 658]}}, "density_of_states": {"bin_width_cm-1": 40, "percent_of_modes": [3, 6, 9, 12, 13, 12, 6, 8, 4, 6, 2, 3, 0, 3, 8, 2, 4]}, "mean_frequency_cm-1": 277, "mean_frequency_by_element_cm-1": {"Ti": 253, "P": 399, "S": 249}, "debye_temperature_of_the_mean_frequency_K": 531, "widest_gap_cm-1": 58, "branch_groups": [{"branches": 72, "range_cm-1": [0, 243], "kinetic_energy_percent": {"S": 84, "P": 10}}, {"branches": 18, "range_cm-1": [251, 306], "kinetic_energy_percent": {"S": 65, "Ti": 22, "P": 13}}, {"branches": 6, "range_cm-1": [318, 339], "kinetic_energy_percent": {"Ti": 64, "S": 35}}, {"branches": 8, "range_cm-1": [382, 392], "kinetic_energy_percent": {"S": 88, "P": 11}}, {"branches": 2, "range_cm-1": [407, 407], "kinetic_energy_percent": {"S": 58, "P": 42}}, {"branches": 4, "range_cm-1": [465, 485], "kinetic_energy_percent": {"P": 54, "S": 46}}, {"branches": 2, "range_cm-1": [525, 527], "kinetic_energy_percent": {"P": 58, "S": 42}}, {"branches": 10, "range_cm-1": [544, 585], "kinetic_energy_percent": {"S": 68, "P": 31}}, {"branches": 2, "range_cm-1": [592, 594], "kinetic_energy_percent": {"P": 56, "S": 44}}, {"branches": 8, "range_cm-1": [631, 662], "kinetic_energy_percent": {"P": 60, "S": 39}}], "zero_point_energy_meV_per_atom": 51.4, "vibrational_free_energy_meV_per_atom": {"50 K": 51, "100 K": 48, "200 K": 34, "298 K": 12, "600 K": -96, "1000 K": -296}, "vibrational_entropy_J_per_K_mol_atoms": {"50 K": 2.8, "100 K": 8.0, "200 K": 18.1, "298 K": 25.8, "600 K": 41.6, "1000 K": 54.0}, "isochoric_heat_capacity_J_per_K_mol_atoms": {"50 K": 4.7, "100 K": 10.9, "200 K": 17.9, "298 K": 20.9, "600 K": 23.7, "1000 K": 24.5}, "isochoric_specific_heat_at_298_K_J_per_g_K": 0.628, "mean_on_site_force_constant_N_per_m": {"Ti": 209, "P": 368, "S": 166}, "rms_displacement_along_one_axis_at_298_K_Å": null, "rms_displacement_along_one_axis_at_0_K_Å": null, "rms_displacement_by_axis_at_298_K_Å": null}, "structure": {"cell": {"a": 12.166, "c": 7.138}, "sites": [["Ti", "4f", 0.0921, 0.4079, 0.25], ["P", "8i", 0.0735, 0.1726, 0.0767], ["S", "8i", 0.0089, 0.7779, 0.3008], ["S", "8i", 0.0217, 0.8548, 0.834], ["S", "8i", 0.0578, 0.5599, 0.4803], ["S", "8i", 0.1835, 0.2861, 0.003]], "relaxed_in": "r²SCAN+rVV10", "starting_structure": "a guess, made by putting other elements into another crystal's structure, and relaxing or resizing it with learned potentials"}, "ground_state": {"method": "r²SCAN+rVV10", "program": "dft", "energy_above_hull_meV_per_atom": 0, "magnetic_order": "none"}, "notes_on_the_results": {"notes": ["The zone's boundary is listed only where a wave doubles the cell. The softest mode there has 73% of its kinetic energy on S, 16% on P and 12% on Ti, and moves the atoms mostly perpendicular to c.", "A mode at Γ or on the zone's boundary is too soft, beside the calculation's noise, to be sure of its frequency or that it's real, so the displacements are unsettled and may be far off, and the sums at 50 to 200 K are less sure than the rest."]}, "run_times": {"this_property": ["r²SCAN+rVV10 single point, 153 runs: from 31 s (44 atoms, 32 k-points) to 2.7 min (88 atoms, 16 k-points) on 16 vCPUs (Intel Xeon), summing to 3.6 h.", "r²SCAN DFPT permittivity and Born charges with their ground state (44 atoms, 24 k-points, further k-points of its own for the field's response): 2.3 min on 16 vCPUs (Intel Xeon).", "phonopy, phonon spectrum and thermal properties from given force constants (44 atoms): 6 s on 4 vCPUs (AMD EPYC).", "phonopy, phonon density of states from given force constants (44 atoms): 3 s on 4 vCPUs (AMD EPYC).", "phonopy, phonon dispersion from given force constants (44 atoms): 3 s on 4 vCPUs (AMD EPYC).", "Together these used 58 vCPU-hours."]}}